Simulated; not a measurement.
{"formula": "Fr2LiTaTe4", "space_group": "Fddd", "property": "Bader charges", "method": {"name": "r²SCAN+rVV10, with Bader's analysis of the density", "program": "our DFT code", "known_error": "In our tests on over 100 crystals, our DFT code's and VASP's mean charges of an element differed by 0.01 e in the median, and by about 0.3 e at most, in perchlorates, where our DFT code's match a calculation with all the electrons."}, "notes": ["A Bader charge is not an oxidation state: in a salt it's usually smaller, and in an alloy it also counts how the atoms share the space.", "Our own script averages the atoms' charges, and gives any maximum of the density on a bond between two like atoms of a non-metal or metalloid to those atoms.", "The values leave out spin–orbit coupling.", "The remaining notes are on the crystal's structure and ground state.", "Nearly all the compounds of Fr from which the hull is built are copies of like elements' compounds, so a missing competing phase is likelier than usual.", "The gap in r²SCAN+rVV10 is typically 20 to 30% too narrow, by our tests."], "values": {"mean_charges_e": {"Fr": 0.8, "Li": 0.87, "Ta": 1.43, "Te": -0.97}, "mean_basin_volumes_Å3": {"Fr": 46.9, "Li": 3.9, "Ta": 18.8, "Te": 54.6}}, "structure": {"origin_choice": 2, "cell": {"a": 6.576, "b": 14.961, "c": 27.268}, "sites": [["Fr", "16g", 0.125, 0.125, 0.3026], ["Li", "8a", 0.125, 0.125, 0.125], ["Ta", "8b", 0.125, 0.125, 0.625], ["Te", "32h", 0.1078, 0.2751, 0.8202]], "relaxed_in": "r²SCAN+rVV10", "starting_structure": "a guess, made by putting other elements into another crystal's structure, with its cell estimated from like compounds, by learned potentials and a fit to DFT's volumes"}, "ground_state": {"method": "r²SCAN+rVV10", "program": "our DFT code", "energy_above_hull_meV_per_atom": 0, "magnetic_order": "none"}, "run_times": {"this_property": ["Our DFT code, r²SCAN+rVV10 single point with Bader charges (16 atoms, 81 k-points): 48 s on 16 vCPUs (Intel Xeon)."]}}